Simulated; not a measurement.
{"material": "amorphous Si₉₄Y₆ oxide", "family": "silicate, aluminate and oxynitride glasses", "design": {"Al": 0, "Mg": 0, "Sr": 0, "La": 0, "Y": 6, "Sc": 0, "Ta": 0, "Ti": 0, "nitrogen": 0}, "nominal_atomic_percent": {"Si": 31.65, "Y": 2.02, "O": 66.33}, "method": "One small cell of this glass, which a learned potential quenched from the melt. r²SCAN in the DFT code relaxed the atoms without spin, in a cell whose volume the potential had set, and HSE06 was run on the result. A gap lies between a cell's highest filled and lowest empty levels at Γ, so tail and defect states count. The formation energy is from the elements' crystals and O₂ and N₂ molecules, with no correction. The quench is many orders of magnitude faster than any real melt's, and the glass has no hydrogen or pores, so a deposited film may be denser or lighter. This composition may crystallise or unmix when it is really melted.", "check_against_measurements": "None of these values has been checked against measurements.", "atoms_in_the_cell": {"O": 53, "Si": 25, "Y": 2}, "shows_crystalline_order": false, "formation_energy_ev_per_atom": -2.985, "r2scan_gap_ev": 5.415, "hse06_gap_ev": 6.493, "relaxation": {"converged": true, "steps": 6, "energy_change_ev": -0.067, "largest_force_left_ev_per_angstrom": 0.038}, "structure_from_the_learned_potential": {"cubic_cell_side_angstrom": 10.685, "positions_angstrom": {"O": [[9.843, 2.478, 7.166], [6.572, 6.384, 7.426], [5.713, 1.378, 7.252], [9.327, 6.315, 8.096], [6.489, 6.873, 0.081], [3.19, 7.206, 8.589], [5.768, 5.247, 5.084], [9.809, 9.18, 4.652], [5.862, 5.792, 2.491], [0.496, 9.932, 0.11], [1.41, 2.35, 5.549], [3.186, 4.537, 9.311], [9.889, 0.629, 8.892], [9.687, 6.528, 4.346], [5.834, 3.248, 3.265], [5.338, 8.717, 2.823], [3.196, 2.628, 0.501], [3.595, 0.781, 5.318], [4.049, 5.412, 6.998], [3.057, 9.822, 2.322], [3.471, 9.607, 7.333], [6.727, 1.306, 4.786], [7.992, 1.805, 2.582], [2.296, 5.153, 1.568], [8.333, 7.867, 6.286], [8.865, 0.472, 0.514], [7.698, 2.239, 8.732], [2.222, 1.825, 3.061], [5.083, 2.617, 9.392], [8.084, 0.398, 6.913], [7.764, 9.864, 2.592], [6.384, 9.482, 0.47], [0.245, 7.569, 6.426], [9.802, 1.257, 4.942], [4.069, 6.899, 0.741], [10.304, 4.535, 2.584], [5.182, 4.54, 0.346], [1.514, 7.575, 0.741], [5.728, 9.907, 5.974], [7.706, 8.224, 8.952], [6.202, 3.898, 7.336], [5.214, 8.713, 9.081], [2.951, 7.301, 2.995], [3.647, 8.88, 4.825], [1.311, 10.579, 4.612], [1.336, 5.648, 7.857], [2.705, 9.383, 9.833], [7.932, 4.72, 3.74], [10.19, 0.173, 2.691], [0.571, 1.739, 0.374], [10.058, 3.997, 5.114], [5.651, 0.67, 2.371], [0.514, 7.934, 9.016]], "Si": [[2.647, 6.69, 1.53], [5.646, 5.261, 6.693], [3.733, 8.703, 3.232], [6.621, 0.547, 6.2], [6.222, 9.82, 2.054], [0.194, 6.82, 7.864], [9.686, 7.763, 5.388], [9.518, 4.959, 3.899], [4.094, 9.993, 5.88], [6.466, 8.323, 10.013], [6.172, 2.565, 8.228], [8.698, 0.424, 2.104], [2.209, 1.264, 4.592], [3.684, 8.725, 8.661], [6.508, 1.781, 3.265], [4.113, 3.584, 10.272], [10.472, 2.554, 5.682], [1.275, 8.616, 10.241], [10.433, 10.595, 4.28], [5.414, 6.01, 0.951], [6.341, 4.764, 3.646], [7.965, 7.182, 7.71], [2.95, 5.661, 8.172], [8.864, 1.429, 7.923], [10.282, 0.594, 10.447]], "Y": [[2.514, 0.603, 1.005], [1.226, 3.419, 1.79]]}}, "structure_relaxed_by_dft": {"cubic_cell_side_angstrom": 10.685, "positions_angstrom": {"O": [[9.847, 2.469, 7.179], [6.57, 6.383, 7.431], [5.708, 1.376, 7.252], [9.332, 6.32, 8.097], [6.502, 6.86, 0.088], [3.197, 7.209, 8.599], [5.771, 5.224, 5.081], [9.781, 9.198, 4.688], [5.863, 5.787, 2.496], [0.526, 9.939, 0.086], [1.402, 2.358, 5.547], [3.215, 4.557, 9.301], [9.877, 0.631, 8.906], [9.651, 6.536, 4.365], [5.838, 3.236, 3.24], [5.327, 8.683, 2.827], [3.189, 2.64, 0.483], [3.589, 0.778, 5.291], [4.044, 5.429, 6.983], [3.074, 9.817, 2.318], [3.497, 9.606, 7.308], [6.755, 1.348, 4.799], [7.997, 1.773, 2.567], [2.308, 5.172, 1.499], [8.325, 7.882, 6.314], [8.862, 0.41, 0.519], [7.693, 2.241, 8.728], [2.199, 1.844, 3.062], [5.084, 2.612, 9.404], [8.083, 0.403, 6.909], [7.753, 9.841, 2.615], [6.378, 9.471, 0.49], [0.243, 7.557, 6.416], [9.812, 1.273, 4.925], [4.094, 6.921, 0.749], [10.325, 4.554, 2.626], [5.182, 4.542, 0.353], [1.548, 7.591, 0.707], [5.732, 9.931, 5.919], [7.704, 8.22, 8.968], [6.186, 3.902, 7.346], [5.225, 8.718, 9.084], [2.934, 7.286, 2.985], [3.634, 8.861, 4.827], [1.31, 10.578, 4.616], [1.342, 5.651, 7.853], [2.715, 9.399, 9.789], [7.935, 4.698, 3.734], [10.18, 0.139, 2.701], [0.541, 1.734, 0.396], [10.032, 4.011, 5.149], [5.655, 0.639, 2.407], [0.516, 7.945, 8.992]], "Si": [[2.66, 6.701, 1.5], [5.639, 5.26, 6.689], [3.722, 8.678, 3.229], [6.623, 0.564, 6.196], [6.217, 9.79, 2.08], [0.197, 6.819, 7.855], [9.67, 7.766, 5.405], [9.514, 4.966, 3.922], [4.1, 9.997, 5.85], [6.465, 8.31, 10.032], [6.168, 2.567, 8.232], [8.696, 0.382, 2.114], [2.193, 1.269, 4.592], [3.702, 8.73, 8.643], [6.519, 1.773, 3.261], [4.118, 3.595, 10.271], [10.464, 2.564, 5.69], [1.3, 8.627, 10.206], [10.43, 10.596, 4.292], [5.42, 6.012, 0.955], [6.345, 4.747, 3.64], [7.961, 7.179, 7.727], [2.954, 5.67, 8.165], [8.861, 1.428, 7.928], [10.279, 0.58, 10.461]], "Y": [[2.506, 0.636, 1.052], [1.204, 3.468, 1.774]]}}, "run_times": ["a learned potential's quench at 7 K/ps in LAMMPS, 4 melts to a run, 4 runs (401 atoms): 3,328 to 3,912 s each on 4 vCPUs (AMD EPYC, Intel Xeon).", "a learned potential's quench of 6 small cells in LAMMPS (80 atoms): 222 s on 4 vCPUs (AMD EPYC).", "r²SCAN relaxation, 6 runs (80 atoms): 29 to 100 s each on 16 vCPUs (AMD EPYC, Intel Xeon).", "r²SCAN single point, 6 runs (80 atoms): 5 to 16 s each on 16 vCPUs (AMD EPYC, Intel Xeon).", "HSE06 single point, 6 runs (80 atoms): 12 to 25 s each on 16 vCPUs (AMD EPYC, Intel Xeon)."]}